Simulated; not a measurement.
{"material": "Fm-3m Ar(110) on P6₃mc ZnO(11-20)", "family": "junctions of semiconductors and insulators", "design": {"substrate": "ZnO", "film": "Ar", "fit": 1}, "method": "One abrupt interface between two stoichiometric slabs in vacuum, at 0 K, with the film strained to the substrate. Indices are on the axes of each space group's standard setting. Each crystal was relaxed beforehand in r²SCAN+rVV10 in VASP. The learned potential PET-MAD ranked its faces and endings, and with D3 chose the arrangement, and but for magnetic metals and some other magnets set the film's thinning and inner displacements and each slab's far face, which DFT holds as they are. r²SCAN+rVV10 in our DFT code (PAW, 480 eV, dipole correction) relaxed up to 6 Å on each side of the interface, and the same atoms of each slab alone, for up to three pairs of endings. The values are those of the pair with the highest work of separation less the cost of its two cuts, which is the potential's less what the bare slabs gain in DFT. Band edges are those of the unstrained bulk crystals in HSE06, plus any spin–orbit shift from r²SCAN in VASP, lined up by the atoms' potentials in each slab's middle, and followed to the interface along any field there.", "check_against_measurements": {"summary": "The valence offsets were compared with published measurements on 103 pairs, whatever face was measured, and the conduction offsets on 40, many of them derived from measured gaps. They were 0.91 and 0.93 eV off (root mean square). Half of the valence offsets were within 0.38 eV, but 19 missed by over 1 eV, and the worst by 3.9 eV. Sorted afterwards, those with a face that is said to be made neutral by a partly filled plane, or with a warning of a field, did no better than predicting no change, and those with a gap of over 6 eV were about 1.2 eV off. The work and the dipole are unchecked. About a fifth of the library was added after this comparison: most of its magnets, ordered alloys and semimetals, every crystal of over 24 atoms, and those with Pr, Nd or a noble gas.", "properties": {"valence offset": {"bar": "missed, with a mean error in a change of 0.92 eV, against a bar of 0.35 and 1.76 for predicting no change", "least_change_taken_as_resolved": "0.95 eV"}, "conduction offset": {"bar": "missed, with a mean error in a change of 0.70 eV, against a bar of 0.35 and 1.42 for predicting no change", "least_change_taken_as_resolved": "0.95 eV"}}}, "known_limit": "Our DFT code often warns that a k-mesh, which is shifted off Γ, lacks the crystal's symmetry. For 107 bulk crystals with that warning, the HSE06 gaps were within 0.1 eV of VASP's. Its effect on the slabs is untested.", "warnings": ["Nothing tests how far the two crystals would react in time, or whether this interface could be grown. Other faces, endings or oxygen contents can give very different values."], "caution": "Some of these results are doubtful; see the notes after them.", "substrate": {"formula": "ZnO", "space_group": "P6_3mc", "lattice_lengths_A": [3.232, 3.232, 5.202], "face": "(11-20)", "cells_in_the_ending": 1, "outer_planes_before_relaxing": "Zn₂O₂, Zn₂O₂ at 1.6 Å", "on_the_relaxed_bare_face": "each element's outermost atom lies at a depth of 0.0 Å for O and 0.2 Å for Zn", "hse06_gap_eV": 2.52, "r2scan_rvv10_gap_without_spin_orbit_coupling_eV": 1.19, "spin_orbit_coupling_included": true, "bare_ionisation_energy_eV": 7.15, "bare_electron_affinity_eV": 4.63}, "film": {"formula": "Ar", "space_group": "Fm-3m", "lattice_lengths_A": [5.176, 5.176, 5.176], "face": "(110)", "cells_in_the_ending": 1, "outer_planes_before_relaxing": "Ar, Ar at 1.8 Å", "note": "The lattice lengths are the unstrained crystal's, and the bare levels the strained film's.", "hse06_gap_eV": 10.41, "r2scan_rvv10_gap_without_spin_orbit_coupling_eV": 9.53, "spin_orbit_coupling_included": false, "bare_ionisation_energy_eV": 10.9, "bare_electron_affinity_eV": 0.49}, "fit": "3 cells of Ar(110) on 2 of ZnO(11-20), with [001] along [0001], in 58.2 Å² and 142 atoms; the film is strained by +2.0% and +0.5% in the plane and −0.5% along its normal", "values": {"valence_offset_eV": -4.44, "conduction_offset_eV": 3.45, "work_of_separation_J_per_m2": 0.15, "shortest_distance_across_A": 2.89, "interface_dipole_eV": -0.68, "alignment": "straddling (type I), with the lower conduction edge in ZnO and the higher valence edge in ZnO"}, "standard_errors": {}, "definitions": {"valence_offset_eV": "The film's valence edge less the substrate's.", "conduction_offset_eV": "The film's conduction edge less the substrate's.", "work_of_separation_J_per_m2": "The energy to part the interface into two relaxed slabs, with the film still strained.", "shortest_distance_across_A": "The shortest distance between an atom of the substrate and one of the film.", "interface_dipole_eV": "How far joining raises the film's levels against the substrate's, from where a common vacuum level puts them."}, "search": ["the learned potential PET-MAD, with D3's dispersion, relaxed 32 placings, and has a work of separation of 0.12 J/m² for this one", "ZnO ends, before relaxing and in one cell of its face, in Zn₂O₂, Zn₂O₂ at 1.6 Å"], "other_endings": [], "bonding": "shortest distance across 2.89 Å (Ar–Zn, the film's atom first); contacts within 1.17 times their covalent radii and 0.7 Å of both atoms' shortest: none", "structure": {"cell_A": [[5.202, 0.0, 0.0], [0.0, 11.196, 0.0], [0.0, 0.0, 56.0]], "symbols": "Zn Zn O O Zn Zn O O Zn Zn O O Zn Zn O O Zn Zn O O Zn Zn O O Zn Zn O O Zn Zn O O Zn Zn O O Zn Zn O O Zn Zn O O Zn Zn O O Zn Zn O O Zn Zn O O Zn Zn O O Zn Zn O O Zn Zn O O Zn Zn O O Zn Zn O O Zn Zn O O Zn Zn O O Zn Zn O O Zn Zn O O Zn Zn O O Zn Zn O O Zn Zn O O Zn Zn O O Zn Zn O O Ar Ar Ar Ar Ar Ar Ar Ar Ar Ar Ar Ar Ar Ar Ar Ar Ar Ar Ar Ar Ar Ar Ar Ar Ar Ar Ar Ar Ar Ar", "substrate_atoms": 112, "positions_from_the_learned_potential_A": [[5.06, 0.71, 7.8], [2.47, 4.9, 7.8], [3.24, 0.98, 7.55], [0.64, 4.63, 7.56], [5.2, 3.69, 9.12], [2.6, 1.91, 9.12], [3.23, 3.76, 9.17], [0.63, 1.84, 9.18], [5.19, 0.92, 10.81], [2.59, 4.68, 10.81], [3.22, 0.95, 10.77], [0.62, 4.65, 10.77], [0.0, 3.73, 12.39], [2.6, 1.87, 12.39], [3.23, 3.73, 12.39], [0.63, 1.87, 12.39], [0.0, 0.93, 14.01], [2.6, 4.66, 14.01], [3.23, 0.93, 14.01], [0.63, 4.66, 14.01], [0.0, 3.73, 15.63], [2.6, 1.87, 15.63], [3.23, 3.73, 15.63], [0.63, 1.87, 15.63], [0.0, 0.93, 17.24], [2.6, 4.66, 17.24], [3.23, 0.93, 17.24], [0.63, 4.66, 17.24], [0.0, 3.73, 18.86], [2.6, 1.87, 18.86], [3.23, 3.73, 18.86], [0.63, 1.87, 18.86], [0.0, 0.93, 20.47], [2.6, 4.66, 20.47], [3.23, 0.93, 20.47], [0.63, 4.66, 20.47], [0.0, 3.73, 22.09], [2.6, 1.87, 22.09], [3.23, 3.73, 22.09], [0.63, 1.87, 22.09], [0.01, 0.93, 23.71], [2.61, 4.67, 23.71], [3.23, 0.93, 23.69], [0.63, 4.67, 23.7], [0.01, 3.72, 25.29], [2.61, 1.88, 25.29], [3.23, 3.75, 25.32], [0.63, 1.85, 25.32], [0.02, 0.9, 26.97], [2.62, 4.7, 26.98], [3.25, 0.95, 26.91], [0.65, 4.64, 26.92], [5.09, 3.51, 28.3], [2.48, 2.08, 28.29], [3.26, 3.76, 28.54], [0.66, 1.82, 28.54], [5.06, 6.31, 7.8], [2.47, 10.49, 7.8], [3.24, 6.58, 7.55], [0.64, 10.23, 7.56], [5.2, 9.29, 9.12], [2.6, 7.51, 9.12], [3.23, 9.36, 9.17], [0.63, 7.44, 9.18], [5.19, 6.51, 10.81], [2.59, 10.28, 10.81], [3.22, 6.55, 10.77], [0.62, 10.25, 10.77], [0.0, 9.33, 12.39], [2.6, 7.46, 12.39], [3.23, 9.33, 12.39], [0.63, 7.46, 12.39], [0.0, 6.53, 14.01], [2.6, 10.26, 14.01], [3.23, 6.53, 14.01], [0.63, 10.26, 14.01], [0.0, 9.33, 15.63], [2.6, 7.46, 15.63], [3.23, 9.33, 15.63], [0.63, 7.46, 15.63], [0.0, 6.53, 17.24], [2.6, 10.26, 17.24], [3.23, 6.53, 17.24], [0.63, 10.26, 17.24], [0.0, 9.33, 18.86], [2.6, 7.46, 18.86], [3.23, 9.33, 18.86], [0.63, 7.46, 18.86], [0.0, 6.53, 20.47], [2.6, 10.26, 20.47], [3.23, 6.53, 20.47], [0.63, 10.26, 20.47], [0.0, 9.33, 22.09], [2.6, 7.46, 22.09], [3.23, 9.33, 22.09], [0.63, 7.46, 22.09], [0.01, 6.53, 23.71], [2.61, 10.26, 23.71], [3.24, 6.53, 23.69], [0.63, 10.26, 23.7], [0.01, 9.31, 25.29], [2.61, 7.47, 25.29], [3.23, 9.34, 25.32], [0.63, 7.45, 25.32], [0.02, 6.49, 26.98], [2.62, 10.3, 26.97], [3.25, 6.55, 26.92], [0.65, 10.24, 26.91], [5.09, 9.12, 28.3], [2.49, 7.68, 28.3], [3.26, 9.38, 28.54], [0.66, 7.43, 28.53], [3.4, 1.12, 48.45], [0.81, 10.44, 46.57], [3.43, 1.12, 44.65], [0.84, 10.46, 42.68], [3.44, 1.13, 40.86], [0.84, 10.46, 39.03], [3.44, 1.13, 37.21], [0.84, 10.39, 35.5], [3.48, 1.62, 31.63], [0.85, 10.36, 30.9], [3.4, 4.86, 48.45], [0.81, 2.98, 46.57], [3.43, 4.85, 44.65], [0.84, 3.0, 42.68], [3.44, 4.87, 40.86], [0.84, 3.0, 39.03], [3.44, 4.87, 37.21], [0.86, 2.35, 34.16], [3.46, 4.69, 33.71], [0.88, 4.49, 31.05], [3.4, 8.59, 48.45], [0.81, 6.71, 46.57], [3.43, 8.58, 44.65], [0.84, 6.73, 42.68], [3.44, 8.6, 40.86], [0.84, 6.73, 39.03], [3.44, 8.6, 37.21], [0.86, 7.13, 34.14], [3.44, 9.6, 33.22], [3.5, 6.89, 31.0]], "relaxed_positions_A": [[5.06, 0.71, 7.8], [2.47, 4.9, 7.8], [3.24, 0.98, 7.55], [0.64, 4.63, 7.56], [5.2, 3.69, 9.12], [2.6, 1.91, 9.12], [3.23, 3.76, 9.17], [0.63, 1.84, 9.18], [5.19, 0.92, 10.81], [2.59, 4.68, 10.81], [3.22, 0.95, 10.77], [0.62, 4.65, 10.77], [0.0, 3.73, 12.39], [2.6, 1.87, 12.39], [3.23, 3.73, 12.39], [0.63, 1.87, 12.39], [0.0, 0.93, 14.01], [2.6, 4.66, 14.01], [3.23, 0.93, 14.01], [0.63, 4.66, 14.01], [0.0, 3.73, 15.63], [2.6, 1.87, 15.63], [3.23, 3.73, 15.63], [0.63, 1.87, 15.63], [0.0, 0.93, 17.24], [2.6, 4.66, 17.24], [3.23, 0.93, 17.24], [0.63, 4.66, 17.24], [0.0, 3.73, 18.86], [2.6, 1.87, 18.86], [3.23, 3.73, 18.86], [0.63, 1.87, 18.86], [0.0, 0.93, 20.47], [2.6, 4.66, 20.47], [3.23, 0.93, 20.47], [0.63, 4.66, 20.47], [0.0, 3.73, 22.09], [2.6, 1.87, 22.09], [3.23, 3.73, 22.09], [0.63, 1.87, 22.09], [0.01, 0.93, 23.71], [2.61, 4.67, 23.71], [3.24, 0.94, 23.7], [0.63, 4.66, 23.7], [0.01, 3.72, 25.3], [2.61, 1.88, 25.3], [3.23, 3.75, 25.33], [0.63, 1.85, 25.33], [0.01, 0.9, 26.98], [2.62, 4.71, 26.98], [3.24, 0.96, 26.93], [0.64, 4.64, 26.93], [5.08, 3.53, 28.33], [2.48, 2.08, 28.32], [3.25, 3.78, 28.56], [0.65, 1.83, 28.56], [5.06, 6.31, 7.8], [2.47, 10.49, 7.8], [3.24, 6.58, 7.55], [0.64, 10.23, 7.56], [5.2, 9.29, 9.12], [2.6, 7.51, 9.12], [3.23, 9.36, 9.17], [0.63, 7.44, 9.18], [5.19, 6.51, 10.81], [2.59, 10.28, 10.81], [3.22, 6.55, 10.77], [0.62, 10.25, 10.77], [0.0, 9.33, 12.39], [2.6, 7.46, 12.39], [3.23, 9.33, 12.39], [0.63, 7.46, 12.39], [0.0, 6.53, 14.01], [2.6, 10.26, 14.01], [3.23, 6.53, 14.01], [0.63, 10.26, 14.01], [0.0, 9.33, 15.63], [2.6, 7.46, 15.63], [3.23, 9.33, 15.63], [0.63, 7.46, 15.63], [0.0, 6.53, 17.24], [2.6, 10.26, 17.24], [3.23, 6.53, 17.24], [0.63, 10.26, 17.24], [0.0, 9.33, 18.86], [2.6, 7.46, 18.86], [3.23, 9.33, 18.86], [0.63, 7.46, 18.86], [0.0, 6.53, 20.47], [2.6, 10.26, 20.47], [3.23, 6.53, 20.47], [0.63, 10.26, 20.47], [0.0, 9.33, 22.09], [2.6, 7.46, 22.09], [3.23, 9.33, 22.09], [0.63, 7.46, 22.09], [0.01, 6.53, 23.71], [2.61, 10.27, 23.71], [3.24, 6.53, 23.7], [0.63, 10.26, 23.7], [0.01, 9.32, 25.3], [2.61, 7.48, 25.3], [3.23, 9.35, 25.33], [0.63, 7.45, 25.33], [0.02, 6.5, 26.98], [2.62, 10.31, 26.97], [3.24, 6.56, 26.93], [0.64, 10.25, 26.92], [5.08, 9.13, 28.32], [2.48, 7.68, 28.31], [3.25, 9.38, 28.55], [0.65, 7.43, 28.55], [3.4, 1.08, 48.32], [0.81, 10.4, 46.44], [3.43, 1.08, 44.53], [0.84, 10.42, 42.55], [3.44, 1.09, 40.73], [0.84, 10.42, 38.91], [3.44, 1.09, 37.09], [0.84, 10.35, 35.46], [3.45, 1.66, 31.32], [0.84, 10.33, 30.79], [3.4, 4.81, 48.32], [0.81, 2.94, 46.44], [3.43, 4.81, 44.53], [0.84, 2.96, 42.55], [3.44, 4.82, 40.73], [0.84, 2.96, 38.91], [3.44, 4.82, 37.09], [0.87, 2.34, 34.12], [3.46, 4.64, 33.56], [0.87, 4.45, 30.95], [3.4, 8.55, 48.32], [0.81, 6.67, 46.44], [3.43, 8.54, 44.53], [0.84, 6.69, 42.55], [3.44, 8.56, 40.73], [0.84, 6.69, 38.91], [3.44, 8.56, 37.09], [0.85, 7.08, 34.07], [3.44, 9.62, 33.21], [3.48, 6.88, 30.91]], "largest_force_eV_per_A": 0.026}, "notes_on_the_results": {"warnings": ["The joined cell has rearranged, moving an atom of Ar in Ar by 2.7 Å, and another search could end elsewhere."]}, "run_times": ["structure search with the learned potential PET-MAD and D3 (142 atoms): 330 s on 16 vCPUs (AMD EPYC).", "r²SCAN+rVV10 potentials and edges of a bulk crystal in our DFT code, 2 runs (1 to 4 atoms): 4 to 9 s each on 16 vCPUs (AMD EPYC, Intel Xeon).", "HSE06 band edges of a bulk crystal in our DFT code, 2 runs (1 to 4 atoms): 5 to 13 s each on 16 vCPUs (AMD EPYC, Intel Xeon).", "r²SCAN+rVV10 relaxation of a slab in our DFT code, 3 runs (30 to 142 atoms): 24 to 243 s each on 16 vCPUs (AMD EPYC, Intel Xeon).", "r²SCAN+rVV10 single point of a slab in our DFT code, 3 runs (30 to 142 atoms): 15 to 185 s each on 16 vCPUs (AMD EPYC, Intel Xeon)."]}